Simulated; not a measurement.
{"material": "Pm-3m Cu₃Au(111) on P6₃/mmc MoSe₂(0001)", "family": "metals on semiconductors and insulators", "design": {"substrate": "MoSe2", "film": "Cu3Au", "fit": 1}, "method": "One abrupt interface between two stoichiometric slabs in vacuum, at 0 K, with the film strained to the substrate. Each crystal was relaxed beforehand in r²SCAN+rVV10 in VASP. The learned potential PET-MAD ranked its faces and endings, and with D3 chose the arrangement, and but for a ferromagnet set the film's thinning and inner displacements and each slab's far face, which DFT holds as they are. r²SCAN+rVV10 in our DFT code (PAW, 480 eV, dipole correction) relaxed up to 6 Å on each side of the interface, and the same atoms of each slab alone, for up to three pairs of endings. The values are those of the pair with the highest work of separation less what its two cuts cost in the potential. Band edges are those of the unstrained bulk crystals in HSE06, plus any spin–orbit shift from r²SCAN in VASP, lined up by the atoms' potentials in each slab's middle, and followed to the interface along any field there.", "check_against_measurements": {"summary": "The barriers were compared with published measurements on 249 pairs, whatever face was measured and with a pair's two barriers related by its measured gap, and were 0.45 eV off for electrons and 0.53 for holes (root mean square), with the largest misses on wide gaps. Their differences between two substrates under one metal beat predicting none, though for electrons only narrowly without the gaps of over 5 eV, but those between two metals on one substrate didn't: they were 0.44 eV off against 0.38, though 70% of those measured at 0.2 eV or more had the right sign. The works were compared with those of 62 pairs, mostly from liquid drops on ceramics or glass and then raised by 28% (the median by which the solid metals' calculated surface energies exceed their liquids' measured surface tensions), and were 0.76 J/m² too high on average, most of all on nitrides, SiC and diamond, and their differences were worse than predicting none (1.04 against 0.54 J/m²). The dipole is unchecked. Where two metals' barriers were calculated to differ by 0.65 eV or more, the measured difference was typically a third of that, so a ranking of metals is the calculation's, and may not hold in real contacts. The 25 electron barriers that were calculated at 0.6 eV or less, with 1.5 eV or more for holes, were 0.5 eV too low on average. About a fifth of the library was added after this comparison: most of its magnets, ordered alloys and semimetals, every crystal of over 24 atoms, and those with Pr, Nd or a noble gas. Eleven electron barriers with those metals, seven of them Cr's, were then 0.77 eV off, or 0.43 without Cr on BN, which was 2.2 eV too low. Three more were stopped unfinished.", "properties": {"electron barrier": {"bar": "missed, with an error in a change of substrate of 0.63 eV, against a bar of 0.40 and 1.31 for predicting no change", "least_change_taken_as_resolved": "0.65 eV"}, "hole barrier": {"bar": "missed, with an error in a change of substrate of 0.80 eV, against a bar of 0.40 and 1.71 for predicting no change", "least_change_taken_as_resolved": "0.8 eV"}}, "failed": {"a barrier's change between two metals on one substrate": "an error of 0.44 eV, against a bar of 0.40 and 0.38 for predicting no change", "work of separation": "an error in a change of 1.04 J/m², against a bar of 0.45 and 0.54 for predicting no change"}}, "known_limit": "Against measurements of liquid metals on crystals with a gap, this method's works of separation did worse than predicting no change. They are those of ideal, clean faces, and can be many times the measured ones, above all on diamond, SiC and nitrides.", "warnings": ["Nothing tests whether the two crystals would react, or whether this interface could be grown. Other faces, endings or oxygen contents can give very different values."], "substrate": {"formula": "MoSe2", "space_group": "P6_3/mmc", "lattice_lengths_A": [3.31, 3.31, 13.126], "face": "(0001)", "cells_in_the_ending": 1, "outer_planes_before_relaxing": "Se, Mo at 1.7 Å", "hse06_gap_eV": 1.4, "spin_orbit_coupling_included": true, "bare_ionisation_energy_eV": 5.4, "bare_electron_affinity_eV": 4.0}, "film": {"formula": "Cu3Au", "space_group": "Pm-3m", "lattice_lengths_A": [3.726, 3.726, 3.726], "face": "(111)", "cells_in_the_ending": 1, "outer_planes_before_relaxing": "Cu₃Au, Cu₃Au at 2.2 Å", "bare_work_function_eV": 5.14}, "fit": "3 cells of Cu₃Au(111) on 7 of MoSe₂(0001), with [11-2] along [5-4-10], in 66.4 Å² and 156 atoms; the film is strained by −4.0% and −4.0% in the plane and +3.0% along its normal", "values": {"electron_barrier_eV": 0.46, "hole_barrier_eV": 0.95, "work_of_separation_J_per_m2": 0.74, "shortest_distance_across_A": 2.66, "interface_dipole_eV": 0.69}, "standard_errors": {}, "definitions": {"electron_barrier_eV": "The substrate's conduction edge less the Fermi level.", "hole_barrier_eV": "The Fermi level less the substrate's valence edge.", "work_of_separation_J_per_m2": "The energy to part the interface into two relaxed slabs, with the film still strained.", "shortest_distance_across_A": "The shortest distance between an atom of the substrate and one of the film.", "interface_dipole_eV": "How far joining raises the film's levels against the substrate's, from where a common vacuum level puts them."}, "search": ["the learned potential PET-MAD, with D3's dispersion, relaxed 32 placings, and has a work of separation of 0.90 J/m² for this one", "MoSe₂ ends, before relaxing and in one cell of its face, in Se, Mo at 1.7 Å", "Cu₃Au ends, before relaxing and in one cell of its face, in Cu₃Au, Cu₃Au at 2.2 Å"], "other_endings": [], "bonding": "shortest distance across 2.66 Å (Au–Se, the film's atom first); contacts within 1.17 times their covalent radii and 0.7 Å of both atoms' shortest: Au–Se 1.5 per nm² at 2.66 Å, Cu–Se 9.0 per nm² at 2.71–2.85 Å", "structure": {"cell_A": [[-1.655, 8.6, 0.0], [-6.62, -5.733, 0.0], [0.0, 0.0, 50.4]], "symbols": "Se Mo Se Se Mo Se Se Mo Se Se Mo Se Se Mo Se Se Mo Se Se Mo Se Se Mo Se Se Mo Se Se Mo Se Se Mo Se Se Mo Se Se Mo Se Se Mo Se Se Mo Se Se Mo Se Se Mo Se Se Mo Se Se Mo Se Se Mo Se Se Mo Se Se Mo Se Se Mo Se Se Mo Se Se Mo Se Se Mo Se Se Mo Se Se Mo Se Cu Cu Cu Au Cu Cu Cu Au Cu Cu Cu Au Cu Cu Cu Au Cu Cu Cu Au Cu Cu Cu Au Cu Cu Cu Au Cu Cu Cu Au Cu Cu Cu Au Cu Cu Cu Au Cu Cu Cu Au Cu Cu Cu Au Cu Cu Cu Au Cu Cu Cu Au Cu Cu Cu Au Cu Cu Cu Au Cu Cu Cu Au Cu Cu Cu Au", "substrate_atoms": 84, "positions_from_the_learned_potential_A": [[-3.31, -1.91, 6.84], [-4.96, -0.96, 8.5], [-3.31, -1.91, 10.14], [-4.96, -0.96, 13.43], [-3.31, -1.91, 15.09], [-4.96, -0.96, 16.75], [-3.31, -1.91, 19.99], [-4.96, -0.96, 21.65], [-3.31, -1.91, 23.31], [-4.96, -0.94, 26.53], [-3.31, -1.9, 28.2], [-4.99, -0.94, 29.84], [-4.96, 0.96, 6.84], [-6.62, 1.91, 8.5], [-4.96, 0.95, 10.14], [-6.62, 1.91, 13.43], [-4.96, 0.96, 15.09], [-6.62, 1.91, 16.75], [-4.96, 0.96, 19.99], [-6.62, 1.91, 21.65], [-4.96, 0.96, 23.31], [-6.61, 1.93, 26.53], [-4.97, 0.97, 28.2], [-6.64, 1.92, 29.84], [-1.65, 0.96, 6.84], [-3.31, 1.91, 8.5], [-1.65, 0.95, 10.14], [-3.31, 1.91, 13.43], [-1.66, 0.96, 15.09], [-3.31, 1.91, 16.75], [-1.66, 0.96, 19.99], [-3.31, 1.91, 21.65], [-1.66, 0.96, 23.31], [-3.31, 1.91, 26.53], [-1.65, 0.97, 28.2], [-3.3, 1.95, 29.84], [-3.31, 3.82, 6.84], [-4.96, 4.78, 8.5], [-3.31, 3.82, 10.14], [-4.96, 4.78, 13.43], [-3.31, 3.82, 15.09], [-4.96, 4.78, 16.75], [-3.31, 3.82, 19.99], [-4.96, 4.78, 21.65], [-3.31, 3.82, 23.31], [-4.98, 4.8, 26.52], [-3.32, 3.83, 28.16], [-4.95, 4.78, 29.83], [-6.62, 3.82, 6.84], [-6.62, -3.82, 8.5], [-6.62, 3.82, 10.14], [-6.62, -3.82, 13.43], [-6.62, 3.82, 15.09], [-6.62, -3.82, 16.75], [-6.62, 3.82, 19.99], [-6.62, -3.82, 21.65], [-6.62, 3.82, 23.31], [-6.62, -3.82, 26.53], [-6.62, 3.84, 28.2], [-6.62, -3.79, 29.84], [-6.62, -1.91, 6.84], [-1.65, 4.78, 8.5], [-6.62, -1.91, 10.14], [-1.66, 4.78, 13.43], [-6.62, -1.91, 15.09], [-1.66, 4.78, 16.75], [-6.62, -1.91, 19.99], [-1.66, 4.78, 21.65], [-6.62, -1.91, 23.31], [-1.65, 4.79, 26.5], [-6.61, -1.9, 28.17], [-1.66, 4.79, 29.75], [-1.65, 6.69, 6.84], [-1.65, -0.96, 8.5], [-1.65, 6.69, 10.14], [-1.66, -0.96, 13.43], [-1.66, 6.69, 15.09], [-1.66, -0.96, 16.75], [-1.66, 6.69, 19.99], [-1.66, -0.96, 21.65], [-1.66, 6.69, 23.31], [-1.67, -0.94, 26.53], [-1.65, 6.71, 28.16], [-1.64, -0.96, 29.84], [-2.74, 3.94, 43.39], [-5.26, 3.46, 43.39], [-3.58, 1.51, 43.39], [-6.06, 1.06, 43.56], [-7.16, 0.11, 41.24], [-4.7, 0.59, 41.24], [-6.34, 2.49, 41.24], [-3.86, 2.97, 41.2], [-4.96, 2.01, 39.02], [-2.48, 2.49, 39.02], [-4.13, 4.41, 39.02], [-1.65, 4.88, 39.03], [-2.75, 3.93, 36.82], [-5.24, 3.44, 36.84], [-3.59, 1.53, 36.83], [-6.07, 1.05, 36.82], [-7.16, 0.09, 34.57], [-4.68, 0.57, 34.64], [-6.34, 2.48, 34.66], [-3.85, 2.97, 34.65], [-4.99, 1.97, 32.51], [-2.5, 2.47, 32.41], [-4.15, 4.43, 32.42], [-6.62, 3.91, 32.49], [-4.39, -0.83, 43.39], [-6.91, -1.32, 43.39], [-5.23, -3.26, 43.39], [-1.1, 2.02, 43.56], [-2.2, 1.07, 41.24], [-6.35, -4.19, 41.24], [-1.38, 3.44, 41.24], [-5.51, -1.81, 41.2], [-6.62, -2.76, 39.02], [-4.13, -2.28, 39.02], [-5.79, -0.37, 39.02], [-3.31, 0.1, 39.03], [-4.41, -0.86, 36.83], [-6.9, -1.33, 36.82], [-5.24, -3.24, 36.85], [-1.1, 2.02, 36.82], [-2.2, 1.05, 34.63], [-6.34, -4.21, 34.67], [-1.38, 3.44, 34.58], [-5.52, -1.82, 34.65], [-6.65, -2.82, 32.44], [-4.11, -2.31, 32.49], [-5.78, -0.4, 32.41], [-1.65, 4.86, 32.37], [-7.7, 2.99, 43.39], [-1.95, -0.36, 43.39], [-1.92, 6.29, 43.39], [-4.41, 5.84, 43.56], [-5.51, 4.89, 41.24], [-3.04, 5.37, 41.24], [-3.03, -1.34, 41.24], [-2.2, 7.75, 41.2], [-3.31, 6.79, 39.02], [-7.44, 1.54, 39.02], [-0.82, 0.59, 39.02], [-6.62, 3.93, 39.03], [-7.72, 2.97, 36.84], [-1.93, -0.37, 36.83], [-1.93, 6.31, 36.82], [-4.4, 5.83, 36.82], [-5.51, 4.87, 34.66], [-3.03, 5.35, 34.57], [-3.02, -1.34, 34.63], [-2.2, 7.73, 34.64], [-3.3, 6.8, 32.39], [-7.4, 1.51, 32.42], [-0.83, 0.6, 32.5], [-3.31, 0.09, 32.44]], "relaxed_positions_A": [[-3.31, -1.91, 6.84], [-4.96, -0.96, 8.5], [-3.31, -1.91, 10.14], [-4.96, -0.96, 13.43], [-3.31, -1.91, 15.09], [-4.96, -0.96, 16.75], [-3.31, -1.91, 19.99], [-4.96, -0.96, 21.65], [-3.31, -1.91, 23.31], [-4.95, -0.94, 26.49], [-3.31, -1.9, 28.16], [-4.99, -0.95, 29.82], [-4.96, 0.96, 6.84], [-6.62, 1.91, 8.5], [-4.96, 0.95, 10.14], [-6.62, 1.91, 13.43], [-4.96, 0.96, 15.09], [-6.62, 1.91, 16.75], [-4.96, 0.96, 19.99], [-6.62, 1.91, 21.65], [-4.96, 0.96, 23.31], [-6.61, 1.93, 26.49], [-4.96, 0.96, 28.16], [-6.64, 1.91, 29.81], [-1.65, 0.96, 6.84], [-3.31, 1.91, 8.5], [-1.65, 0.95, 10.14], [-3.31, 1.91, 13.43], [-1.66, 0.96, 15.09], [-3.31, 1.91, 16.75], [-1.66, 0.96, 19.99], [-3.31, 1.91, 21.65], [-1.66, 0.96, 23.31], [-3.31, 1.91, 26.49], [-1.66, 0.96, 28.16], [-3.3, 1.94, 29.82], [-3.31, 3.82, 6.84], [-4.96, 4.78, 8.5], [-3.31, 3.82, 10.14], [-4.96, 4.78, 13.43], [-3.31, 3.82, 15.09], [-4.96, 4.78, 16.75], [-3.31, 3.82, 19.99], [-4.96, 4.78, 21.65], [-3.31, 3.82, 23.31], [-4.98, 4.79, 26.49], [-3.31, 3.83, 28.12], [-4.94, 4.78, 29.81], [-6.62, 3.82, 6.84], [-6.62, -3.82, 8.5], [-6.62, 3.82, 10.14], [-6.62, -3.82, 13.43], [-6.62, 3.82, 15.09], [-6.62, -3.82, 16.75], [-6.62, 3.82, 19.99], [-6.62, -3.82, 21.65], [-6.62, 3.82, 23.31], [-6.62, -3.83, 26.49], [-6.62, 3.83, 28.16], [-6.62, -3.79, 29.81], [-6.62, -1.91, 6.84], [-1.65, 4.78, 8.5], [-6.62, -1.91, 10.14], [-1.66, 4.78, 13.43], [-6.62, -1.91, 15.09], [-1.66, 4.78, 16.75], [-6.62, -1.91, 19.99], [-1.66, 4.78, 21.65], [-6.62, -1.91, 23.31], [-1.65, 4.79, 26.46], [-6.61, -1.91, 28.12], [-1.65, 4.79, 29.73], [-1.65, 6.69, 6.84], [-1.65, -0.96, 8.5], [-1.65, 6.69, 10.14], [-1.66, -0.96, 13.43], [-1.66, 6.69, 15.09], [-1.66, -0.96, 16.75], [-1.66, 6.69, 19.99], [-1.66, -0.96, 21.65], [-1.66, 6.69, 23.31], [-1.67, -0.94, 26.49], [-1.65, 6.7, 28.12], [-1.64, -0.97, 29.82], [-2.72, 3.93, 43.47], [-5.24, 3.45, 43.47], [-3.56, 1.5, 43.47], [-6.04, 1.05, 43.64], [-7.14, 0.1, 41.32], [-4.68, 0.57, 41.32], [-6.32, 2.47, 41.32], [-3.84, 2.96, 41.28], [-4.95, 2.0, 39.1], [-2.46, 2.48, 39.1], [-4.12, 4.39, 39.1], [-1.63, 4.87, 39.11], [-2.74, 3.92, 36.88], [-5.22, 3.44, 36.9], [-3.57, 1.53, 36.89], [-6.06, 1.04, 36.89], [-7.16, 0.09, 34.62], [-4.68, 0.57, 34.69], [-6.33, 2.48, 34.7], [-3.85, 2.97, 34.69], [-5.0, 2.0, 32.54], [-2.51, 2.48, 32.44], [-4.17, 4.45, 32.44], [-6.64, 3.93, 32.53], [-4.37, -0.85, 43.47], [-6.9, -1.33, 43.47], [-5.21, -3.28, 43.47], [-1.08, 2.0, 43.64], [-2.18, 1.05, 41.32], [-6.33, -4.2, 41.32], [-1.36, 3.43, 41.32], [-5.49, -1.82, 41.28], [-6.6, -2.78, 39.1], [-4.11, -2.3, 39.1], [-5.77, -0.38, 39.1], [-3.29, 0.09, 39.11], [-4.4, -0.86, 36.89], [-6.89, -1.34, 36.89], [-5.23, -3.25, 36.9], [-1.09, 2.01, 36.89], [-2.19, 1.06, 34.68], [-6.34, -4.21, 34.72], [-1.37, 3.44, 34.64], [-5.51, -1.82, 34.7], [-6.67, -2.8, 32.48], [-4.13, -2.29, 32.53], [-5.8, -0.39, 32.44], [-1.67, 4.88, 32.39], [-7.68, 2.97, 43.47], [-1.93, -0.38, 43.47], [-1.9, 6.28, 43.47], [-4.39, 5.83, 43.64], [-5.49, 4.87, 41.32], [-3.02, 5.35, 41.32], [-3.01, -1.35, 41.32], [-2.18, 7.74, 41.28], [-3.29, 6.78, 39.1], [-7.42, 1.52, 39.1], [-0.81, 0.57, 39.1], [-6.6, 3.91, 39.11], [-7.72, 2.96, 36.9], [-1.91, -0.38, 36.88], [-1.92, 6.3, 36.87], [-4.39, 5.83, 36.88], [-5.5, 4.88, 34.7], [-3.03, 5.36, 34.62], [-3.02, -1.35, 34.67], [-2.19, 7.73, 34.67], [-3.32, 6.81, 32.4], [-7.41, 1.53, 32.43], [-0.85, 0.61, 32.52], [-3.32, 0.1, 32.49]], "largest_force_eV_per_A": 0.012}, "run_times": ["structure search with the learned potential PET-MAD and D3 (156 atoms): 208 s on 16 vCPUs (AMD EPYC).", "r²SCAN+rVV10 potentials and edges of a bulk crystal in our DFT code (6 atoms): 5 s on 16 vCPUs (AMD EPYC).", "HSE06 band edges of a bulk crystal in our DFT code (6 atoms): 9 s on 16 vCPUs (AMD EPYC).", "r²SCAN+rVV10 relaxation of a slab in our DFT code, 3 runs (72 to 156 atoms): 100 to 623 s each on 16 vCPUs (AMD EPYC).", "r²SCAN+rVV10 single point of a slab in our DFT code, 3 runs (72 to 156 atoms): 108 to 689 s each on 16 vCPUs (AMD EPYC)."]}